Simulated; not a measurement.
{"formula": "AgPdCl6", "space_group": "C2/c", "property": "band gap", "method": {"name": "HSE06, without phonons or spin–orbit coupling", "program": "dft", "known_error": "We have no test on such magnets, and in our tests on 44 magnetic insulators of 3d metals HSE06 missed the measured gap by 0.7 eV on average."}, "notes": ["HSE06's band edges were sought on its k-mesh, at points where the ground state's bands lie at or near their edges, and where its own levels pointed to a narrower gap. So a place that symmetry doesn't fix is usually taken from those bands, and is only rough.", "Coordinates of k are in the reciprocal axes of the conventional cell.", "The remaining notes are on the crystal's structure and ground state.", "r²SCAN+rVV10 can choose the wrong magnetic order, or give one to a crystal that really has none."], "values": {"band_gap_eV": 1.27, "gap_type": "indirect", "valence_top_at": "near k = (0.29, 1, −0.42)", "conduction_bottom_at": "zone-boundary point k = (0.5, 0.5, −0.5)", "least_direct_gap_eV": 1.3, "least_direct_gap_at": "near k = (0.24, 0.66, 0.45)", "sizes_of_the_largest_moments_within_atomic_spheres_μB": {"Ag": 0.41, "Cl": 0.13}}, "structure": {"cell": {"a": 6.478, "b": 10.59, "c": 11.12, "beta": 93.81}, "sites": [["Ag", "4e", 0, 0.0012, 0.25], ["Pd", "4e", 0, 0.3354, 0.25], ["Cl", "8f", 0.1477, 0.1768, 0.3771], ["Cl", "8f", 0.1439, 0.4875, 0.3773], ["Cl", "8f", 0.2077, 0.1654, 0.8623]], "relaxed_in": "r²SCAN+rVV10", "starting_structure": "a guess, made by putting other elements into another crystal's structure, and relaxing or resizing it with learned potentials"}, "ground_state": {"method": "r²SCAN+rVV10", "program": "dft", "energy_above_hull_meV_per_atom": 0, "band_gap_eV": 0.32, "magnetic_order": "antiferromagnetic"}, "run_times": {"this_property": ["HSE06 single point with band energies (16 atoms, 24 k-points, bands at 6 k-points, spin-polarised): 92 s on 16 vCPUs (Intel Xeon)."]}}